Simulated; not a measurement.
{"material": "amorphous Si₄₇La₃₆Sr₉Ti₈ oxide", "family": "silicate, aluminate and oxynitride glasses", "design": {"Al": 0, "Mg": 0, "Sr": 9, "La": 36, "Y": 0, "Sc": 0, "Ta": 0, "Ti": 8, "nitrogen": 0}, "nominal_atomic_percent": {"Si": 17.22, "La": 13.19, "Sr": 3.3, "Ti": 2.93, "O": 63.37}, "method": "One small cell of this glass, which a learned potential quenched from the melt. r²SCAN in the DFT code relaxed the atoms without spin, in a cell whose volume the potential had set, and HSE06 was run on the result. A gap lies between a cell's highest filled and lowest empty levels at Γ, so tail and defect states count. The formation energy is from the elements' crystals and O₂ and N₂ molecules, with no correction. The quench is many orders of magnitude faster than any real melt's, and the glass has no hydrogen or pores, so a deposited film may be denser or lighter. This composition may crystallise or unmix when it is really melted.", "check_against_measurements": "None of these values has been checked against measurements.", "atoms_in_the_cell": {"La": 10, "O": 49, "Si": 13, "Sr": 2, "Ti": 3}, "shows_crystalline_order": false, "formation_energy_ev_per_atom": -3.301, "r2scan_gap_ev": 4.035, "hse06_gap_ev": 5.372, "relaxation": {"converged": true, "steps": 7, "energy_change_ev": -0.161, "largest_force_left_ev_per_angstrom": 0.039}, "structure_from_the_learned_potential": {"cubic_cell_side_angstrom": 10.398, "positions_angstrom": {"La": [[4.035, 6.126, 8.949], [4.424, 9.822, 7.626], [10.381, 7.693, 3.963], [0.756, 1.428, 6.318], [10.08, 4.932, 7.567], [3.208, 5.861, 2.486], [8.352, 5.794, 0.597], [2.938, 2.114, 10.329], [6.032, 4.801, 4.649], [7.986, 1.844, 2.234]], "O": [[4.608, 6.67, 4.385], [0.184, 10.06, 4.17], [6.666, 10.144, 8.73], [7.993, 0.729, 5.597], [0.061, 9.943, 9.709], [5.447, 7.921, 8.851], [6.996, 10.116, 3.355], [8.254, 7.261, 2.61], [8.979, 4.095, 2.062], [9.024, 2.835, 6.673], [2.538, 8.162, 4.053], [7.665, 3.044, 4.304], [1.392, 3.688, 6.051], [7.609, 8.179, 0.053], [3.272, 1.241, 6.442], [7.2, 6.023, 6.186], [3.916, 1.584, 2.093], [6.376, 2.69, 6.511], [0.743, 2.404, 8.736], [8.916, 9.902, 1.643], [4.593, 2.206, 8.47], [6.228, 5.203, 10.089], [0.521, 8.192, 1.138], [2.508, 6.535, 0.436], [7.963, 7.903, 7.908], [1.693, 8.022, 9.056], [3.964, 4.215, 0.304], [5.592, 9.89, 5.534], [7.94, 8.53, 5.298], [6.308, 2.781, 0.785], [5.515, 4.871, 2.294], [10.352, 2.167, 3.305], [1.032, 0.32, 1.672], [1.078, 9.851, 7.255], [2.26, 1.197, 3.944], [4.033, 4.434, 6.627], [4.396, 2.822, 4.504], [2.396, 3.634, 2.899], [2.01, 5.41, 7.862], [9.05, 3.941, 9.405], [2.7, 10.384, 9.313], [0.724, 5.68, 2.759], [9.101, 1.691, 0.146], [9.664, 6.826, 6.121], [5.55, 8.349, 1.887], [3.628, 7.81, 6.665], [2.303, 5.973, 5.256], [10.336, 6.237, 9.824], [0.781, 3.326, 0.694]], "Si": [[3.33, 7.29, 5.189], [2.446, 4.829, 6.413], [10.104, 2.785, 9.936], [5.531, 4.204, 0.796], [10.321, 9.738, 0.9], [8.122, 7.312, 6.401], [1.118, 7.183, 10.332], [0.821, 0.785, 3.238], [1.374, 9.597, 8.789], [3.317, 2.379, 3.374], [7.796, 2.354, 5.75], [7.092, 9.899, 4.981], [6.939, 8.575, 9.015]], "Sr": [[4.31, 9.788, 3.321], [7.119, 2.134, 8.96]], "Ti": [[7.292, 8.623, 1.933], [4.448, 2.556, 6.683], [0.358, 3.923, 2.435]]}}, "structure_relaxed_by_dft": {"cubic_cell_side_angstrom": 10.398, "positions_angstrom": {"La": [[4.152, 6.017, 8.917], [4.391, 9.751, 7.621], [0.011, 7.698, 3.985], [0.728, 1.448, 6.294], [10.089, 4.939, 7.579], [3.245, 5.786, 2.41], [8.389, 5.848, 0.599], [2.891, 2.146, 10.335], [6.021, 4.804, 4.659], [8.001, 1.834, 2.258]], "O": [[4.543, 6.612, 4.335], [0.196, 10.07, 4.178], [6.609, 10.125, 8.726], [8.014, 0.707, 5.574], [0.054, 9.996, 9.724], [5.452, 7.877, 8.87], [6.978, 10.089, 3.362], [8.257, 7.255, 2.626], [9.007, 4.094, 2.07], [9.001, 2.823, 6.673], [2.513, 8.17, 4.076], [7.635, 3.035, 4.322], [1.359, 3.709, 6.07], [7.605, 8.194, 0.075], [3.255, 1.272, 6.502], [7.166, 6.008, 6.256], [3.939, 1.569, 2.067], [6.361, 2.599, 6.524], [0.695, 2.422, 8.729], [8.952, 9.901, 1.676], [4.579, 2.342, 8.508], [6.272, 5.16, 10.088], [0.545, 8.189, 1.107], [2.541, 6.531, 0.363], [7.957, 7.898, 7.934], [1.702, 8.097, 9.032], [4.005, 4.232, 0.374], [5.565, 9.954, 5.543], [7.845, 8.508, 5.319], [6.336, 2.746, 0.803], [5.609, 4.858, 2.3], [10.363, 2.156, 3.276], [1.074, 0.306, 1.678], [1.016, 9.872, 7.242], [2.276, 1.192, 3.942], [4.025, 4.445, 6.598], [4.382, 2.824, 4.479], [2.39, 3.592, 2.844], [2.036, 5.389, 7.894], [9.029, 3.984, 9.405], [2.675, 0.07, 9.253], [0.75, 5.688, 2.729], [9.101, 1.746, 0.186], [9.625, 6.84, 6.101], [5.593, 8.29, 1.924], [3.679, 7.748, 6.64], [2.239, 5.974, 5.28], [10.359, 6.265, 9.78], [0.781, 3.403, 0.662]], "Si": [[3.301, 7.253, 5.172], [2.435, 4.832, 6.43], [10.08, 2.831, 9.934], [5.589, 4.177, 0.816], [10.346, 9.736, 0.911], [8.088, 7.309, 6.421], [1.156, 7.207, 10.278], [0.844, 0.781, 3.236], [1.339, 9.661, 8.774], [3.336, 2.363, 3.344], [7.783, 2.32, 5.752], [7.065, 9.904, 4.989], [6.927, 8.57, 9.038]], "Sr": [[4.323, 9.77, 3.298], [7.125, 2.139, 8.957]], "Ti": [[7.301, 8.629, 1.966], [4.438, 2.549, 6.712], [0.357, 3.937, 2.423]]}}, "run_times": ["a learned potential's quench at 7 K/ps in LAMMPS, 4 melts to a run, 4 runs (398 to 401 atoms): 3,347 to 3,734 s each on 4 vCPUs (AMD EPYC).", "a learned potential's quench of 6 small cells in LAMMPS (79 atoms): 203 s on 4 vCPUs (AMD EPYC).", "r²SCAN relaxation, 6 runs (77 to 82 atoms): 33 to 151 s each on 16 vCPUs (AMD EPYC, Intel Xeon).", "r²SCAN single point, 6 runs (77 to 82 atoms): 8 to 11 s each on 16 vCPUs (AMD EPYC, Intel Xeon).", "HSE06 single point, 6 runs (77 to 82 atoms): 24 to 38 s each on 16 vCPUs (AMD EPYC, Intel Xeon)."]}